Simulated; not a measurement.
{"series": "Adsorption of fluorinating gases on bare MgO(100)", "what_changes": "the gas", "about": "These values are gathered from the members' own records, and the series may have further members that aren't given here. A pair of members is compared in the methods that have both. The methods disagree on it if two put it in opposite orders, each by more than any stated margin, and it's otherwise too close to tell if one is within that margin. Signs are counted likewise. A percentage is null where the mean size is within the margin. Agreement between methods doesn't show that they're right.", "quantities": [{"quantity": "adsorption energy, in eV", "methods_and_checks": ["Plane-wave PAW DFT, with one adsorbate in a periodic slab's cell. A learned potential proposed the poses, r²SCAN+rVV10 relaxed the best, and the other functionals took its lowest structure, which they relaxed again on metals and left as it was elsewhere, so another form may be lower in them. Each value is for the lowest structure found in which the adsorbate stays whole, counted from the clean slab and the free adsorbate, and is negative for binding. A member that reacted in every start, or in effect in its lowest structure, is missing. Reactions weren't searched for and no barrier was calculated, so a member with no remark on a lower product may be only metastable too. Members can also differ in their cell, as each one's coverage shows, and unlike surfaces in their slab's thickness and in how fully they're ended."], "members": [{"member": "NF3", "note": "0.7 per nm²; N bonded to the surface's Mg at 2.49 Å; the search also met a lower product of a reaction, at -1.66 eV in r²SCAN+rVV10; its class is unchecked against measurements", "r²SCAN+rVV10": -0.33, "rev-vdW-DF2": -0.22, "RPBE-D3": -0.19, "HSE06-D3": -0.29, "ωB97M-V": -0.31}, {"member": "SF6", "note": "0.7 per nm²; F partly bonded to the surface's Mg at 2.62 Å; its class is unchecked against measurements", "r²SCAN+rVV10": -0.28, "rev-vdW-DF2": -0.17, "RPBE-D3": -0.21, "HSE06-D3": -0.32, "ωB97M-V": -0.26}, {"member": "ClF3", "note": "0.7 per nm²; F bonded to the surface's Mg at 2.05 Å; the search also met a lower product of a reaction, at -1.96 eV in r²SCAN+rVV10; its class is unchecked against measurements", "r²SCAN+rVV10": -1.93, "rev-vdW-DF2": -1.82, "RPBE-D3": -1.65, "HSE06-D3": -1.62, "ωB97M-V": -1.31}, {"member": "XeF2", "note": "0.7 per nm²; F bonded to the surface's Mg at 2.13 Å; the search also met a lower product of a reaction, at -1.22 eV in r²SCAN+rVV10; its class is unchecked against measurements", "r²SCAN+rVV10": -0.57, "rev-vdW-DF2": -0.44, "RPBE-D3": -0.43, "HSE06-D3": -0.59, "ωB97M-V": -0.52}], "agreement": {"margin": 0.05, "all methods": {"on_each_member's_sign": {"agree": 4, "disagree": 0}, "on_each_pair's_order": {"agree": 5, "disagree": 0, "too_close_to_tell": 1}}, "rev-vdW-DF2 against r²SCAN+rVV10": {"on_each_member's_sign": {"agree": 4, "disagree": 0}, "on_each_pair's_order": {"agree": 5, "disagree": 0, "too_close_to_tell": 1}, "mean_difference": 0.115, "mean_absolute_difference_as_percent_of_the_mean_size": 14.8, "mean_absolute_difference_in_changes_between_members_as_percent_of_their_mean_size": 1.2}, "RPBE-D3 against r²SCAN+rVV10": {"on_each_member's_sign": {"agree": 4, "disagree": 0}, "on_each_pair's_order": {"agree": 5, "disagree": 0, "too_close_to_tell": 1}, "mean_difference": 0.158, "mean_absolute_difference_as_percent_of_the_mean_size": 20.3, "mean_absolute_difference_in_changes_between_members_as_percent_of_their_mean_size": 12.1}, "HSE06-D3 against r²SCAN+rVV10": {"on_each_member's_sign": {"agree": 4, "disagree": 0}, "on_each_pair's_order": {"agree": 5, "disagree": 0, "too_close_to_tell": 1}, "mean_difference": 0.0725, "mean_absolute_difference_as_percent_of_the_mean_size": 13.2, "mean_absolute_difference_in_changes_between_members_as_percent_of_their_mean_size": 21.4}, "ωB97M-V against r²SCAN+rVV10": {"on_each_member's_sign": {"agree": 4, "disagree": 0}, "on_each_pair's_order": {"agree": 5, "disagree": 0, "too_close_to_tell": 1}, "mean_difference": 0.177, "mean_absolute_difference_as_percent_of_the_mean_size": 22.8, "mean_absolute_difference_in_changes_between_members_as_percent_of_their_mean_size": 35.3}}}]}